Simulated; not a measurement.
{"property": "segregation of a dopant, solute or vacancy to a planar fault", "host": "Ru", "host_structure": "hcp", "fault": "coherent twin boundary on (1 0 -1 1)", "guest": "interstitial H", "series": ["Interstitials at the coherent twin boundary on (1 0 -1 1) in hcp Ru"], "definition": "A segregation energy is that of the cell with the guest at a site, less that with it at the reference, 6.2 Å from the fault's middle. A negative one means that the fault binds the guest. The crystal is mirrored across the boundary.", "method": "r²SCAN, with plane waves and PAW, in a fixed periodic cell of 252 sites, in which the faults lie 19 Å apart and the guest 9.7 Å from its images. The learned potential PET-MAD, which knows no charge, relaxed 23 starts, in the empty spheres near the fault and far from it. r²SCAN relaxed every atom from 6 starts, among them the potential's lowest forms, keeping each start's symmetry. The plane waves faded out smoothly about a cutoff of 510 eV, with Gaussian smearing of 0.2 eV, and energies are taken to zero width. It was relaxed on 4×3×1 k-points, and its energy is on 7×6×1 (generalised). The DFT code's search for lower electronic states ran on each final structure, on the coarser mesh, and included magnetic ones. PBEsol and RPBE repeated the main sites as single points on r²SCAN's structures, at 480 and 480 eV. The structures were scaled by 0.996 for PBEsol and 1.011 for RPBE, which brings the pure host to that functional's own volume. There is no spin–orbit coupling, and no vibration or temperature. Neighbours are listed out to 3.22 Å, or to 1.22 times the nearest one's distance if that is more.", "known_errors": "These segregation energies haven't been checked against measurements. Wider or longer cells, or denser k-meshes, moved the energies of ten substitutional solutes in nonmagnetic elemental metals by 0.005 eV (5%) on average, and at most by 0.02. Larger cells weren't tried in compounds. A search with three times the starts and no symmetry changed one of 13 cases drawn at random, none of them an interstitial, by over 0.01 eV. That was Ni in TiN, by 0.06, which can leave its site in several directions. A metal's expansion is an estimate, corrected by the finer mesh's stress and a guessed stiffness, and can differ by 0.05 Å from its relaxed structure's.", "segregation_energy_on_the_lowest_site_found_in_the_fault's_own_layers_eV": {"r2SCAN": -0.058, "PBEsol": -0.063, "RPBE": -0.052}, "agreement": "The methods agree on the sign. They span 0.011, or 19% of their mean size.", "sites": [{"height_ang": 0.0, "segregation_energy_eV": {"r2SCAN": 0.026}, "r2SCAN": {"neighbours_ang": "2 Ru at 1.897, 2 Ru at 1.939, 2 Ru at 1.954", "bader_charge_e": -0.23, "segregation_on_the_coarser_mesh_eV": 0.024}}, {"height_ang": 1.08, "segregation_energy_eV": {"r2SCAN": 0.041}, "r2SCAN": {"neighbours_ang": "3 Ru at 1.880, 2 Ru at 1.934, 1 Ru at 2.157", "bader_charge_e": -0.23, "segregation_on_the_coarser_mesh_eV": 0.041}}, {"height_ang": 1.86, "segregation_energy_eV": {"r2SCAN": -0.058, "PBEsol": -0.063, "RPBE": -0.052}, "r2SCAN": {"neighbours_ang": "2 Ru at 1.922, 1 Ru at 1.932, 2 Ru at 1.943, 1 Ru at 2.159, 1 Ru at 3.147", "bader_charge_e": -0.23, "segregation_on_the_coarser_mesh_eV": -0.062}}, {"height_ang": 3.07, "segregation_energy_eV": {"r2SCAN": -0.006}, "r2SCAN": {"neighbours_ang": "3 Ru at 1.928, 1 Ru at 1.945, 2 Ru at 1.957, 1 Ru at 3.146", "bader_charge_e": -0.23, "segregation_on_the_coarser_mesh_eV": -0.007}}, {"height_ang": -6.18, "role": "the reference", "stands_at_eV": 0.0, "r2SCAN": {"neighbours_ang": "3 Ru at 1.929, 2 Ru at 1.934, 1 Ru at 1.943", "bader_charge_e": -0.23}}, {"height_ang": 9.21, "segregation_energy_eV": {"r2SCAN": 0.48}, "r2SCAN": {"neighbours_ang": "4 Ru at 1.737, 1 Ru at 2.613, 3 Ru at 3.158, 4 Ru at 3.176, 2 Ru at 3.180", "bader_charge_e": -0.28, "segregation_on_the_coarser_mesh_eV": 0.48}}], "relaxation_volume_at_the_reference_from_the_cell's_pressure_r2SCAN_ang3": 2.2, "clean_fault_r2SCAN": {"energy_mJ_per_m2": 589, "expansion_along_the_normal_ang": 0.06, "volume_for_each_site_ang3": 13.55}, "perfect_crystal_r2SCAN": {"space_group": "P6_3/mmc (194)", "unstrained_cell_to_which_the_indices_refer": {"a_ang": 2.704, "b_ang": 2.704, "c_ang": 4.263, "alpha": 90.0, "beta": 90.0, "gamma": 120.0}, "bulk_modulus_at_fixed_shape_and_sites_GPa": 338}, "structures_r2SCAN": {"about": "The atoms are those nearest the guest, in Å from it, with z along the fault's normal.", "cell_ang": [[0.0, -9.727, 0.0], [9.465, 4.864, 0.0], [0.0, 0.0, 37.078]], "at_a_height_of_1.86_ang": ["H 0.000 0.000 0.000", "Ru -1.378 1.269 0.433", "Ru 1.378 1.269 0.433", "Ru 0.000 0.096 -1.929", "Ru -1.379 -1.369 0.034", "Ru 1.379 -1.369 0.034", "Ru 0.000 -0.251 2.144", "Ru 0.000 -2.534 -1.866", "Ru -1.356 2.339 -1.863", "Ru 1.356 2.339 -1.863", "Ru 2.714 0.094 -1.875", "Ru -2.714 0.094 -1.875", "Ru 0.000 2.376 2.447", "Ru 2.711 -0.249 2.127", "Ru -2.711 -0.249 2.127", "Ru 0.000 3.534 0.029", "Ru 0.000 -3.623 0.416", "Ru -1.356 -2.496 2.447", "Ru 1.356 -2.496 2.447", "Ru -2.708 -2.530 -1.862", "Ru 2.708 -2.530 -1.862", "Ru -1.355 -1.339 -3.752", "Ru 1.355 -1.339 -3.752", "Ru 4.057 1.244 0.421", "Ru -4.057 1.244 0.421", "Ru -4.056 -1.336 0.027", "Ru 4.056 -1.336 0.027", "Ru 2.706 2.369 2.443", "Ru -2.706 2.369 2.443", "Ru 2.705 3.533 0.027"], "at_the_reference": ["H 0.000 0.000 0.000", "Ru -1.381 1.331 -0.189", "Ru 1.381 1.331 -0.189", "Ru 0.000 0.174 1.924", "Ru -1.381 -1.344 0.165", "Ru 1.381 -1.344 0.165", "Ru 0.000 -0.195 -1.933", "Ru 0.000 -2.455 2.212", "Ru 2.713 0.171 1.891", "Ru 0.000 2.436 -2.243", "Ru -2.713 0.171 1.891", "Ru 2.713 -0.192 -1.901", "Ru -2.713 -0.192 -1.901", "Ru -1.357 2.420 2.210", "Ru 1.357 2.420 2.210", "Ru 0.000 3.554 0.160", "Ru 0.000 -3.565 -0.184", "Ru -1.357 -2.439 -2.240", "Ru 1.357 -2.439 -2.240", "Ru -1.353 -0.957 3.907", "Ru 1.353 -0.957 3.907", "Ru 2.705 -2.448 2.205", "Ru -2.705 -2.448 2.205", "Ru 4.056 1.306 -0.186", "Ru -4.056 1.306 -0.186", "Ru 4.056 -1.318 0.162", "Ru -2.705 2.428 -2.236", "Ru 2.705 2.428 -2.236", "Ru -4.056 -1.318 0.162", "Ru -1.352 0.937 -3.951"]}, "run_times": ["r²SCAN relaxation of the perfect crystal, in the DFT code (2 atoms): 19 s on 8 vCPUs (AMD EPYC).", "a search of a boundary's structures on the learned potential PET-MAD (36 atoms): 39 s on 16 vCPUs (Intel Xeon).", "r²SCAN relaxation of a fault, with single points of it and of the perfect crystal, in the DFT code (36 atoms): 875 s on 16 vCPUs (AMD EPYC).", "a search of a guest's sites and forms on the learned potential PET-MAD (252 atoms): 82 s on 16 vCPUs (Intel Xeon).", "r²SCAN runs of the wide cell without a guest, in the DFT code, 2 runs (252 atoms): 715 to 3,319 s each on 16 vCPUs (Intel Xeon, Intel Xeon 6975P-C).", "r²SCAN relaxation and single point of a guest at one site, in the DFT code, 6 runs (253 atoms): 3,345 to 7,871 s each on 32 vCPUs (AMD EPYC, AMD EPYC 9755, Intel Xeon).", "PBEsol search for the perfect crystal's volume, in the DFT code (2 atoms): 7 s on 8 vCPUs (AMD EPYC).", "PBEsol single points on r²SCAN's structures, in the DFT code, 2 runs (253 atoms): 61 to 68 s each on one H100.", "RPBE search for the perfect crystal's volume, in the DFT code (2 atoms): 9 s on 8 vCPUs (AMD EPYC).", "RPBE single points on r²SCAN's structures, in the DFT code, 2 runs (253 atoms): 1,875 to 3,695 s each on 32 vCPUs (AMD EPYC 9755, Intel Xeon)."]}